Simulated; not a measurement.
{"material": "R-3m RbLuSe₂(10-11) on Pmc2₁ ScAlN₂(010) [wurtzite (10-10)]", "family": "junctions of semiconductors and insulators", "design": {"substrate": "ScAlN2", "film": "RbLuSe2", "fit": 1}, "method": "One abrupt interface between two stoichiometric slabs in vacuum, at 0 K, with the film strained to the substrate. Indices are on the axes of each space group's standard setting. Each crystal was relaxed beforehand in r²SCAN+rVV10 in VASP. The learned potential PET-MAD ranked its faces and endings, and with D3 chose the arrangement, and but for magnetic metals and some other magnets set the film's thinning and inner displacements and each slab's far face, which DFT holds as they are. r²SCAN+rVV10 in our DFT code (PAW, 480 eV, dipole correction) relaxed up to 6 Å on each side of the interface, and the same atoms of each slab alone, for up to three pairs of endings. The values are those of the pair with the highest work of separation less the cost of its two cuts, which is the potential's less what the bare slabs gain in DFT. Band edges are those of the unstrained bulk crystals in HSE06, plus any spin–orbit shift from r²SCAN in VASP, lined up by the atoms' potentials in each slab's middle, and followed to the interface along any field there.", "check_against_measurements": {"summary": "The valence offsets were compared with published measurements on 103 pairs, whatever face was measured, and the conduction offsets on 40, many of them derived from measured gaps. They were 0.91 and 0.93 eV off (root mean square). Half of the valence offsets were within 0.38 eV, but 19 missed by over 1 eV, and the worst by 3.9 eV. Sorted afterwards, those with a face that is said to be made neutral by a partly filled plane, or with a warning of a field, did no better than predicting no change, and those with a gap of over 6 eV were about 1.2 eV off. The work and the dipole are unchecked. About a fifth of the library was added after this comparison: most of its magnets, ordered alloys and semimetals, every crystal of over 24 atoms, and those with Pr, Nd or a noble gas.", "properties": {"valence offset": {"bar": "missed, with a mean error in a change of 0.92 eV, against a bar of 0.35 and 1.76 for predicting no change", "least_change_taken_as_resolved": "0.95 eV"}, "conduction offset": {"bar": "missed, with a mean error in a change of 0.70 eV, against a bar of 0.35 and 1.42 for predicting no change", "least_change_taken_as_resolved": "0.95 eV"}}}, "known_limit": "Where our DFT code holds a lanthanide's 4f shell in the core, it uses pslibrary's PAW files with an added f projector. That projector was set by agreement with VASP, so a repeat in VASP isn't wholly independent.", "warnings": ["Under this face, ScAlN₂'s ordered cell has planes with unlike shares of Sc and Al, where a random alloy's are alike. So its bare levels and the values belong to this ordering and ending, and needn't be the alloy's.", "The 4f electrons of Lu are held in the core, as for a trivalent atom, by pslibrary's PAW files with an added f projector that was set by agreement with VASP.", "ScAlN₂ is a small ordered cell, which stands for a crystal whose mixed atoms are usually disordered. Its gap and band edges may differ from a random one's by a few tenths of an eV.", "Nothing tests how far the two crystals would react in time, or whether this interface could be grown. Other faces, endings or oxygen contents can give very different values."], "caution": "Some of these results are doubtful; see the notes after them.", "substrate": {"formula": "ScAlN2", "space_group": "Pmc2_1", "lattice_lengths_A": [3.322, 5.916, 4.934], "face": "(010)", "cells_in_the_ending": 1, "outer_planes_before_relaxing": "ScN, AlN at 1.0 Å, AlN at 2.8 Å", "on_the_relaxed_bare_face": "each element's outermost atom lies at a depth of 0.0 Å for Sc, 0.0 Å for N and 0.9 Å for Al", "hse06_gap_eV": 4.21, "r2scan_rvv10_gap_without_spin_orbit_coupling_eV": 3.37, "spin_orbit_coupling_included": false, "bare_ionisation_energy_eV": 4.51, "bare_electron_affinity_eV": 0.3}, "film": {"formula": "RbLuSe2", "space_group": "R-3m", "lattice_lengths_A": [4.111, 4.111, 23.668], "face": "(10-11)", "cells_in_the_ending": 2, "outer_planes_before_relaxing": "Rb, Se₂ at 0.8 Å, Lu₂ at 1.8 Å, Se₂ at 2.7 Å", "on_the_relaxed_bare_face": "each element's outermost atom lies at a depth of 0.0 Å for Rb, 1.0 Å for Se and 2.2 Å for Lu", "note": "The lattice lengths are the unstrained crystal's, and the bare levels the strained film's.", "hse06_gap_eV": 2.65, "r2scan_rvv10_gap_without_spin_orbit_coupling_eV": 2.34, "spin_orbit_coupling_included": true, "bare_ionisation_energy_eV": 4.37, "bare_electron_affinity_eV": 1.72}, "fit": "2 cells of RbLuSe₂(10-11) on 4 of ScAlN₂(010), with [01-1-1] along [20-1], in 65.6 Å² and 176 atoms; the film is strained by +2.1% and −2.1% in the plane and +0.1% along its normal", "values": {"valence_offset_eV": -1.19, "conduction_offset_eV": -2.74, "work_of_separation_J_per_m2": 0.67, "shortest_distance_across_A": 2.83, "interface_dipole_eV": -1.33, "alignment": "staggered (type II), with the lower conduction edge in RbLuSe₂ and the higher valence edge in ScAlN₂"}, "standard_errors": {}, "definitions": {"valence_offset_eV": "The film's valence edge less the substrate's.", "conduction_offset_eV": "The film's conduction edge less the substrate's.", "work_of_separation_J_per_m2": "The energy to part the interface into two relaxed slabs, with the film still strained.", "shortest_distance_across_A": "The shortest distance between an atom of the substrate and one of the film.", "interface_dipole_eV": "How far joining raises the film's levels against the substrate's, from where a common vacuum level puts them."}, "search": ["the learned potential PET-MAD, with D3's dispersion, relaxed 32 placings, and has a work of separation of 0.75 J/m² for this one", "ScAlN₂ ends, before relaxing and in one cell of its face, in ScN, AlN at 1.0 Å, AlN at 2.8 Å", "RbLuSe₂(10-11) is made neutral by a partly filled outer plane, and ends, before relaxing and in 2 cells of its face, in Rb, Se₂ at 0.8 Å, Lu₂ at 1.8 Å, Se₂ at 2.7 Å", "ScAlN₂'s indices are on its ordered cell's axes, and its (010) is the (10-10) face of its parent wurtzite"], "other_endings": [], "bonding": "shortest distance across 2.83 Å (Rb–N, the film's atom first); contacts within 1.17 times their covalent radii and 0.7 Å of both atoms' shortest: Rb–N 3.1 per nm² at 2.83–2.84 Å, Se–Sc 4.6 per nm² at 2.98–3.11 Å, Rb–Al 1.5 per nm² at 3.14 Å", "structure": {"cell_A": [[6.643, 4.934, 0.0], [-6.643, 4.934, 0.0], [0.0, 0.0, 60.48]], "symbols": "Sc N Al N N Al N Sc Sc N Al N N Al N Sc Sc N Al N N Al N Sc Sc N Al N N Al N Sc Sc N Al N N Al N Sc Sc N Al N N Al N Sc Sc N Al N N Al N Sc Sc N Al N N Al N Sc Sc N Al N N Al N Sc Sc N Al N N Al N Sc Sc N Al N N Al N Sc Sc N Al N N Al N Sc Sc N Al N N Al N Sc Sc N Al N N Al N Sc Sc N Al N N Al N Sc Sc N Al N N Al N Sc Rb Se Se Lu Lu Se Se Rb Rb Se Se Lu Lu Se Se Rb Rb Se Se Lu Lu Se Se Rb Rb Se Se Lu Lu Se Se Rb Rb Se Se Lu Lu Se Se Rb Rb Se Se Lu Lu Se Se Rb", "substrate_atoms": 128, "positions_from_the_learned_potential_A": [[-3.33, 4.9, 7.93], [3.32, 2.86, 7.96], [-1.67, 7.37, 8.8], [-1.67, 5.45, 8.94], [-1.67, 7.9, 10.61], [4.98, 4.84, 10.73], [-3.33, 5.24, 11.63], [3.32, 2.47, 11.68], [-3.32, 4.94, 13.75], [3.32, 2.77, 13.8], [-1.66, 7.31, 14.73], [-1.66, 5.43, 14.84], [-1.66, 7.9, 16.5], [4.98, 4.84, 16.62], [-3.32, 5.24, 17.54], [3.32, 2.47, 17.59], [-3.32, 4.94, 19.67], [3.32, 2.77, 19.71], [-1.66, 7.31, 20.64], [-1.66, 5.43, 20.76], [-1.66, 7.9, 22.41], [4.98, 4.84, 22.53], [-3.32, 5.24, 23.46], [3.32, 2.47, 23.51], [-3.33, 4.95, 25.58], [3.31, 2.77, 25.62], [-1.69, 7.32, 26.55], [-1.66, 5.44, 26.63], [-1.78, 7.91, 28.35], [4.88, 4.89, 28.49], [-3.3, 5.15, 29.22], [-3.37, 7.17, 29.43], [-0.01, 9.84, 7.93], [-0.01, 2.86, 7.96], [1.65, 2.43, 8.8], [-4.99, 5.45, 8.94], [1.66, 2.97, 10.61], [1.66, 4.84, 10.73], [-0.0, 0.31, 11.63], [-0.0, 2.47, 11.68], [0.0, 0.0, 13.75], [0.0, 2.77, 13.8], [1.66, 2.38, 14.73], [-4.98, 5.43, 14.84], [1.66, 2.96, 16.5], [1.66, 4.84, 16.62], [0.0, 0.31, 17.54], [-0.0, 2.47, 17.59], [0.0, 0.0, 19.67], [0.0, 2.77, 19.71], [1.66, 2.38, 20.64], [-4.98, 5.43, 20.76], [1.66, 2.96, 22.41], [1.66, 4.84, 22.53], [0.0, 0.31, 23.46], [-0.0, 2.47, 23.51], [-0.0, 0.0, 25.58], [0.01, 2.78, 25.61], [1.65, 2.41, 26.57], [-5.0, 5.47, 26.64], [1.66, 2.97, 28.41], [1.68, 4.94, 28.44], [-0.03, 0.25, 29.33], [-0.01, 2.32, 29.44], [-0.01, 4.9, 7.93], [-0.01, 7.8, 7.96], [1.65, 7.37, 8.8], [1.65, 5.45, 8.94], [1.66, 7.9, 10.61], [-4.99, 4.84, 10.73], [-0.0, 5.24, 11.63], [-0.0, 7.41, 11.68], [-0.0, 4.94, 13.75], [-0.0, 7.71, 13.8], [1.66, 7.31, 14.73], [1.66, 5.43, 14.84], [1.66, 7.9, 16.5], [-4.98, 4.84, 16.62], [0.0, 5.24, 17.54], [0.0, 7.4, 17.59], [-0.0, 4.94, 19.67], [-0.0, 7.71, 19.71], [1.66, 7.31, 20.64], [1.66, 5.43, 20.76], [1.66, 7.9, 22.41], [-4.98, 4.84, 22.53], [0.0, 5.24, 23.46], [0.0, 7.4, 23.51], [-0.0, 4.94, 25.56], [-0.01, 7.7, 25.63], [1.67, 7.29, 26.52], [1.67, 5.4, 26.62], [1.67, 7.92, 28.27], [-5.0, 4.86, 28.4], [0.04, 5.48, 29.27], [-0.02, 7.54, 29.27], [3.32, 4.9, 7.93], [-3.33, 2.86, 7.96], [-1.67, 2.43, 8.8], [4.98, 5.45, 8.94], [-1.67, 2.97, 10.61], [-1.67, 4.84, 10.73], [3.32, 5.24, 11.63], [-3.33, 2.47, 11.68], [3.32, 4.94, 13.75], [-3.32, 2.77, 13.8], [-1.66, 2.38, 14.73], [4.98, 5.43, 14.84], [-1.66, 2.96, 16.5], [-1.66, 4.84, 16.62], [3.32, 5.24, 17.54], [-3.32, 2.47, 17.59], [3.32, 4.94, 19.67], [-3.32, 2.77, 19.71], [-1.66, 2.38, 20.64], [4.98, 5.43, 20.76], [-1.66, 2.96, 22.41], [-1.66, 4.84, 22.53], [3.32, 5.24, 23.46], [-3.32, 2.47, 23.51], [3.33, 4.93, 25.56], [-3.31, 2.77, 25.62], [-1.64, 2.37, 26.52], [4.98, 5.42, 26.66], [-1.54, 2.98, 28.28], [-1.56, 4.9, 28.43], [3.29, 5.48, 29.34], [-3.23, 2.64, 29.31], [0.51, 2.22, 52.55], [0.27, 5.38, 51.57], [3.6, 3.0, 51.6], [-0.59, 7.7, 50.42], [2.73, 5.29, 50.39], [5.55, 5.51, 49.7], [2.16, 7.96, 49.67], [-1.23, 3.79, 48.99], [-4.44, 6.22, 48.97], [-1.2, 6.98, 47.9], [2.13, 4.5, 47.89], [4.86, 4.69, 47.05], [1.53, 7.15, 47.05], [-2.46, 2.31, 46.1], [-5.78, 4.78, 46.1], [-2.5, 5.51, 45.29], [0.82, 3.04, 45.29], [4.1, 3.78, 44.48], [0.78, 6.25, 44.48], [3.48, 6.33, 43.52], [0.16, 8.8, 43.52], [-3.79, 3.95, 42.57], [-0.47, 1.48, 42.57], [2.81, 2.22, 41.76], [-0.51, 4.69, 41.76], [2.77, 5.42, 40.95], [-0.55, 7.89, 40.95], [2.15, 7.98, 40.0], [5.47, 5.51, 40.0], [-5.12, 5.59, 39.05], [-1.8, 3.13, 39.05], [1.48, 3.86, 38.24], [-1.84, 6.33, 38.24], [1.44, 7.07, 37.42], [4.76, 4.6, 37.42], [-5.86, 4.69, 36.5], [-2.53, 2.23, 36.5], [0.16, 2.36, 35.56], [-3.15, 4.87, 35.56], [0.05, 5.53, 34.64], [3.53, 3.14, 34.63], [0.15, 8.7, 33.78], [3.36, 6.34, 33.97], [-0.55, 1.41, 33.09], [-3.82, 4.12, 33.04], [-1.51, 3.54, 31.71], [2.02, 1.71, 32.06], [1.61, 4.99, 31.58]], "relaxed_positions_A": [[-3.33, 4.9, 7.93], [3.32, 2.86, 7.96], [-1.67, 7.37, 8.8], [-1.67, 5.45, 8.94], [-1.67, 7.9, 10.61], [4.98, 4.84, 10.73], [-3.33, 5.24, 11.63], [3.32, 2.47, 11.68], [-3.32, 4.94, 13.75], [3.32, 2.77, 13.8], [-1.66, 7.31, 14.73], [-1.66, 5.43, 14.84], [-1.66, 7.9, 16.5], [4.98, 4.84, 16.62], [-3.32, 5.24, 17.54], [3.32, 2.47, 17.59], [-3.32, 4.94, 19.67], [3.32, 2.77, 19.71], [-1.66, 7.31, 20.64], [-1.66, 5.43, 20.76], [-1.66, 7.9, 22.41], [4.98, 4.84, 22.53], [-3.32, 5.24, 23.46], [3.32, 2.47, 23.51], [-3.33, 4.95, 25.59], [3.3, 2.78, 25.63], [-1.69, 7.31, 26.55], [-1.66, 5.44, 26.64], [-1.78, 7.9, 28.35], [4.88, 4.88, 28.49], [-3.32, 5.15, 29.23], [-3.37, 7.17, 29.43], [-0.01, 9.84, 7.93], [-0.01, 2.86, 7.96], [1.65, 2.43, 8.8], [-4.99, 5.45, 8.94], [1.66, 2.97, 10.61], [1.66, 4.84, 10.73], [-0.0, 0.31, 11.63], [-0.0, 2.47, 11.68], [0.0, 0.0, 13.75], [0.0, 2.77, 13.8], [1.66, 2.38, 14.73], [-4.98, 5.43, 14.84], [1.66, 2.96, 16.5], [1.66, 4.84, 16.62], [0.0, 0.31, 17.54], [0.0, 2.47, 17.59], [0.0, 0.0, 19.67], [0.0, 2.77, 19.71], [1.66, 2.38, 20.64], [-4.98, 5.43, 20.76], [1.66, 2.96, 22.41], [1.66, 4.84, 22.53], [0.0, 0.31, 23.46], [0.0, 2.47, 23.51], [-0.01, 0.0, 25.58], [0.0, 2.78, 25.62], [1.65, 2.4, 26.57], [-5.01, 5.46, 26.65], [1.65, 2.96, 28.41], [1.67, 4.93, 28.45], [-0.04, 0.26, 29.33], [-0.01, 2.33, 29.44], [-0.01, 4.9, 7.93], [-0.01, 7.8, 7.96], [1.65, 7.37, 8.8], [1.65, 5.45, 8.94], [1.66, 7.9, 10.61], [-4.99, 4.84, 10.73], [-0.0, 5.24, 11.63], [-0.0, 7.41, 11.68], [0.0, 4.94, 13.75], [0.0, 7.71, 13.8], [1.66, 7.31, 14.73], [1.66, 5.43, 14.84], [1.66, 7.9, 16.5], [-4.98, 4.84, 16.62], [0.0, 5.24, 17.54], [0.0, 7.4, 17.59], [0.0, 4.94, 19.67], [0.0, 7.71, 19.71], [1.66, 7.31, 20.64], [1.66, 5.43, 20.76], [1.66, 7.9, 22.41], [-4.98, 4.84, 22.53], [0.0, 5.24, 23.46], [0.0, 7.4, 23.51], [-0.01, 4.94, 25.57], [-0.01, 7.71, 25.63], [1.66, 7.29, 26.52], [1.66, 5.41, 26.63], [1.66, 7.9, 28.28], [-5.01, 4.84, 28.41], [0.03, 5.47, 29.29], [-0.03, 7.53, 29.3], [3.32, 4.9, 7.93], [-3.33, 2.86, 7.96], [-1.67, 2.43, 8.8], [4.98, 5.45, 8.94], [-1.67, 2.97, 10.61], [-1.67, 4.84, 10.73], [3.32, 5.24, 11.63], [-3.33, 2.47, 11.68], [3.32, 4.94, 13.75], [-3.32, 2.77, 13.8], [-1.66, 2.38, 14.73], [4.98, 5.43, 14.84], [-1.66, 2.96, 16.5], [-1.66, 4.84, 16.62], [3.32, 5.24, 17.54], [-3.32, 2.47, 17.59], [3.32, 4.94, 19.67], [-3.32, 2.77, 19.71], [-1.66, 2.38, 20.64], [4.98, 5.43, 20.76], [-1.66, 2.96, 22.41], [-1.66, 4.84, 22.53], [3.32, 5.24, 23.46], [-3.32, 2.47, 23.51], [3.33, 4.93, 25.57], [-3.32, 2.78, 25.62], [-1.65, 2.36, 26.53], [4.97, 5.42, 26.67], [-1.56, 2.97, 28.29], [-1.57, 4.89, 28.44], [3.28, 5.46, 29.35], [-3.25, 2.63, 29.32], [0.54, 2.22, 52.55], [0.3, 5.38, 51.57], [3.63, 3.0, 51.6], [-0.56, 7.7, 50.42], [2.76, 5.29, 50.39], [5.58, 5.51, 49.7], [2.19, 7.96, 49.67], [-1.2, 3.79, 48.98], [-4.4, 6.22, 48.97], [-1.17, 6.97, 47.89], [2.16, 4.49, 47.89], [4.89, 4.69, 47.05], [1.56, 7.14, 47.05], [-2.43, 2.31, 46.1], [-5.75, 4.77, 46.1], [-2.47, 5.51, 45.29], [0.85, 3.04, 45.29], [4.13, 3.78, 44.47], [0.81, 6.25, 44.47], [3.51, 6.33, 43.52], [0.19, 8.8, 43.52], [-3.76, 3.95, 42.57], [-0.44, 1.48, 42.57], [2.84, 2.22, 41.76], [-0.48, 4.69, 41.76], [2.8, 5.42, 40.95], [-0.52, 7.89, 40.95], [2.18, 7.97, 40.0], [5.5, 5.51, 40.0], [-5.09, 5.59, 39.05], [-1.77, 3.12, 39.05], [1.51, 3.86, 38.23], [-1.81, 6.33, 38.23], [1.47, 7.06, 37.42], [4.8, 4.6, 37.42], [-5.83, 4.68, 36.49], [-2.51, 2.22, 36.49], [0.17, 2.32, 35.57], [-3.13, 4.85, 35.58], [0.07, 5.51, 34.61], [3.55, 3.13, 34.62], [0.19, 8.68, 33.81], [3.4, 6.34, 34.0], [-0.52, 1.39, 33.08], [-3.79, 4.11, 33.07], [-1.5, 3.52, 31.73], [2.05, 1.67, 32.09], [1.62, 4.97, 31.59]], "largest_force_eV_per_A": 0.031}, "notes_on_the_results": {"warnings": ["RbLuSe₂'s bare levels, and so the dipole, are those of its partly filled plane, and may be far from a real surface's. So may the line-up, where the crystals hardly bond."]}, "run_times": ["structure search with the learned potential PET-MAD and D3 (176 atoms): 304 s on 16 vCPUs (AMD EPYC).", "r²SCAN+rVV10 potentials and edges of a bulk crystal in our DFT code (8 atoms): 4 s on 16 vCPUs (AMD EPYC).", "HSE06 band edges of a bulk crystal in our DFT code (8 atoms): 5 s on 16 vCPUs (AMD EPYC).", "r²SCAN+rVV10 potentials and edges of a bulk crystal in our DFT code (4 atoms): 6 s on 16 vCPUs (AMD EPYC).", "HSE06 band edges of a bulk crystal in our DFT code (4 atoms): 39 s on 16 vCPUs (AMD EPYC).", "r²SCAN+rVV10 relaxation of a slab in our DFT code, 2 runs (48 to 176 atoms): 163 to 2,735 s each on 16 vCPUs (Intel Xeon).", "r²SCAN+rVV10 single point of a slab in our DFT code, 2 runs (48 to 176 atoms): 460 to 4,186 s each on 16 vCPUs (Intel Xeon).", "r²SCAN+rVV10 relaxation of a slab in our DFT code (128 atoms): 117 s on 16 vCPUs (Intel Xeon).", "r²SCAN+rVV10 single point of a slab in our DFT code (128 atoms): 184 s on 16 vCPUs (Intel Xeon)."]}